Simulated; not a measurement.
{"series": "N₂ molecules in amorphous In–Ga oxide (In:Ga = 1:5)", "what_changes": "the site", "about": "These values are gathered from the members' own records, and the series may have further members that aren't given here. A pair of members is compared in the methods that have both. The methods disagree on it if two put it in opposite orders, each by more than any stated margin, and it's otherwise too close to tell if one is within that margin. Signs are counted likewise. A percentage is null where the mean size is within the margin. Agreement between methods doesn't show that they're right.", "quantities": [{"quantity": "the barrier of the lowest hop found at charge 0 (N₂ moves to another place), in eV", "methods_and_checks": ["Plane-wave PAW DFT in our DFT code, in periodic amorphous cells of about 72 metal atoms that a learned potential quenched and r²SCAN relaxed. r²SCAN found the structures, and the hybrids are single points there. DD-PBE0 has 1/ε∞ of exact exchange, and HISS is a double range-separated hybrid. Each site is an O that was chosen beside its cell's widest void. \"HSE06, relaxed\" is no single point, but has each structure converged again in HSE06. At each charge DFT relaxed starting structures about the site. Where a first round of those gave a form of the wanted sort, with an even number of electrons, a learned potential proposed more. The lowest form of that sort was taken, which needn't be the lowest in the cell. Where hops were searched, it then settled, step by step, into any lower minimum that it reaches with its charge kept, either over less than 0.2 eV or, if that minimum is no hop away, by a way no higher than its lowest hop. The film wasn't annealed about it. Only whole, neutral N₂ was searched. The first starts lay within about 3.5 Å of the chosen O, and were followed wherever they relaxed to. No dispersion correction was added, which would lower a molecule's energy in the film. Its turning and rattling are treated as harmonic vibrations, which is crude in a wide void. A hop moves the defect by over 1.5 Å, or changes which anions are bonded to each other. It keeps its charge all the way, and in r²SCAN has a barrier back of at least 0.15 eV. Ways on which the charge leaves for a band weren't aimed at, and don't count. A hop may only cross the void that it's in, and leaving that can take several times as much, so the lowest doesn't show how mobile it is. It starts beside its cell's widest void, so the barriers to leaving that are probably higher than those between narrower places. A hop's barrier is r²SCAN's highest saddle over the start, with no zero-point energy or correction for images. Where it has several, those within 0.1 eV of that one were tested too, and some lower ones, as where its prefactor is large. Its rate adds the waiting time over any of them that lengthens the wait by a quarter or more in some method. An untested one may still be the slowest. A rate is along that one way, and counts no time in any minimum but the start. A hop's end may fall further. A single hop may be undone, so these aren't the activation energies of diffusion. A hop is a site's lowest of its sort in r²SCAN, even where the defect would sooner ionise. A site has no value where none of that sort was converged, and may have none where its search suggests a lower one, so those that have one needn't be typical. Nor has it one in a method in which the hop is shallow, with a filled level at its start or a counted saddle over the conduction edge or within 0.3 eV of it. Of a site's hops that end with the same sort of bonds among anions, only the lowest counts, and none does where a lower way was left unjoined. At 14 sites of seven such defects in two compositions, r²SCAN's search was repeated with about twice the starts and paths. Two, of F and Cl in an O's place, found lower starts and hadn't ended. Of the others' 14 lowest barriers, eight stayed within 0.05 eV, and six fell, by 3 to 23%, so a lower hop is often missed. Converged again in cells four times as large, in r²SCAN at the lower cutoff, 13 barriers moved by 0.06 eV (root mean square; 4% of their mean), and one of them by about 20%. Another, which moves 26 atoms, didn't converge there. At the same structures, 94 r²SCAN barriers, none of them O₂'s, differed in VASP by 0.05 eV (root mean square; 4% of their mean), and the oxide ion's by 9%. Against the RPA at the same structures, 131 barriers of F, Cl, N₂ and the oxide ion differed by 8% in r²SCAN, 4% in HSE06, 5% in DD-PBE0 and 14% in HISS (root mean squares, over their mean of 1.3 eV). These defects' prefactors weren't tested, and nor was the harmonic approximation. We know of no measured barrier or rate that is surely this defect's, so these values are unchecked."], "members": [{"member": "cell 1, site 157", "r²SCAN": 1.26, "HSE06": 1.26, "DD-PBE0": 1.27, "HISS": 1.32, "HSE06, relaxed": 1.26}, {"member": "cell 2, site 86", "r²SCAN": 3.2, "HSE06": 3.29, "DD-PBE0": 3.28, "HISS": 3.3, "HSE06, relaxed": 3.28}, {"member": "cell 3, site 105", "r²SCAN": 1.29, "HSE06": 1.35, "DD-PBE0": 1.36, "HISS": 1.4, "HSE06, relaxed": 1.35}, {"member": "cell 4, site 177", "r²SCAN": 1.23, "HSE06": 1.23, "DD-PBE0": 1.24, "HISS": 1.31, "HSE06, relaxed": 1.24}, {"member": "cell 5, site 79", "r²SCAN": 1.93, "HSE06": 1.96, "DD-PBE0": 1.96, "HISS": 2.0, "HSE06, relaxed": 1.97}, {"member": "cell 6, site 125", "note": "It starts from a lower form than the first search's, into which it settled.", "r²SCAN": 2.26, "HSE06": 2.34, "DD-PBE0": 2.36, "HISS": 2.41, "HSE06, relaxed": 2.34}, {"member": "cell 7, site 156", "r²SCAN": 1.81, "HSE06": 1.95, "DD-PBE0": 1.99, "HISS": 2.16, "HSE06, relaxed": 1.94}, {"member": "cell 8, site 178", "r²SCAN": 2.6, "HSE06": 2.59, "DD-PBE0": 2.58, "HISS": 2.72, "HSE06, relaxed": 2.58}], "agreement": {"margin": 0.05, "all methods": {"on_each_member's_sign": {"agree": 8, "disagree": 0}, "on_each_pair's_order": {"agree": 25, "disagree": 1, "too_close_to_tell": 2}}, "HSE06 against r²SCAN": {"on_each_member's_sign": {"agree": 8, "disagree": 0}, "on_each_pair's_order": {"agree": 25, "disagree": 0, "too_close_to_tell": 3}, "mean_difference": 0.0487, "mean_absolute_difference_as_percent_of_the_mean_size": 2.6, "mean_absolute_difference_in_changes_between_members_as_percent_of_their_mean_size": 7.5}, "DD-PBE0 against r²SCAN": {"on_each_member's_sign": {"agree": 8, "disagree": 0}, "on_each_pair's_order": {"agree": 25, "disagree": 0, "too_close_to_tell": 3}, "mean_difference": 0.0575, "mean_absolute_difference_as_percent_of_the_mean_size": 3.2, "mean_absolute_difference_in_changes_between_members_as_percent_of_their_mean_size": 8.9}, "HISS against r²SCAN": {"on_each_member's_sign": {"agree": 8, "disagree": 0}, "on_each_pair's_order": {"agree": 25, "disagree": 1, "too_close_to_tell": 2}, "mean_difference": 0.13, "mean_absolute_difference_as_percent_of_the_mean_size": 6.7, "mean_absolute_difference_in_changes_between_members_as_percent_of_their_mean_size": 10.9}, "HSE06, relaxed against r²SCAN": {"on_each_member's_sign": {"agree": 8, "disagree": 0}, "on_each_pair's_order": {"agree": 25, "disagree": 0, "too_close_to_tell": 3}, "mean_difference": 0.0475, "mean_absolute_difference_as_percent_of_the_mean_size": 2.7, "mean_absolute_difference_in_changes_between_members_as_percent_of_their_mean_size": 7.1}}}, {"quantity": "the formation energy at charge 0, in eV", "methods_and_checks": ["Plane-wave PAW DFT in our DFT code, in periodic amorphous cells of about 72 metal atoms that a learned potential quenched and r²SCAN relaxed. r²SCAN found the structures, and the hybrids are single points there. DD-PBE0 has 1/ε∞ of exact exchange, and HISS is a double range-separated hybrid. Each site is an O that was chosen beside its cell's widest void. \"HSE06, relaxed\" is no single point, but has each structure converged again in HSE06. At each charge DFT relaxed starting structures about the site. Where a first round of those gave a form of the wanted sort, with an even number of electrons, a learned potential proposed more. The lowest form of that sort was taken, which needn't be the lowest in the cell. Where hops were searched, it then settled, step by step, into any lower minimum that it reaches with its charge kept, either over less than 0.2 eV or, if that minimum is no hop away, by a way no higher than its lowest hop. The film wasn't annealed about it. Only whole, neutral N₂ was searched. The first starts lay within about 3.5 Å of the chosen O, and were followed wherever they relaxed to. No dispersion correction was added, which would lower a molecule's energy in the film. Its turning and rattling are treated as harmonic vibrations, which is crude in a wide void. A formation energy counts from the free molecule at rest. A site that has no such form, as one that traps nothing, has no value. At 30 sites of ten such defects in three compositions, r²SCAN's search was repeated with up to twice the starts and other random shakes. Of their 55 forms, 51 kept their energy within 0.05 eV. The other four differed by 0.3 to 0.5 eV (20 to 35% of r²SCAN's mean gap), two each way, so a search can miss a lower form. In cells four times as large, relaxed again in r²SCAN at the lower cutoff and with no new search, 55 formation energies moved by 0.13 eV, and 39 levels by 0.12 (root mean squares; both about 9% of that gap). Those of charged added O, of two holes and of two trapped electrons moved by up to 0.5. At the same structures, 16 r²SCAN levels differed in VASP by 0.04 eV, and 47 formation energies by 0.08 (root mean squares; 3 and 6% of that gap). No energy or level of this defect in an amorphous film was compared with a measurement, so those and their trends with composition are unchecked."], "members": [{"member": "cell 1, site 157", "r²SCAN": 1.16, "HSE06": 1.57, "DD-PBE0": 1.53, "HISS": 1.45, "HSE06, relaxed": 1.57}, {"member": "cell 2, site 86", "r²SCAN": 0.94, "HSE06": 1.26, "DD-PBE0": 1.2, "HISS": 1.07, "HSE06, relaxed": 1.26}, {"member": "cell 3, site 105", "r²SCAN": 1.03, "HSE06": 1.41, "DD-PBE0": 1.37, "HISS": 1.31, "HSE06, relaxed": 1.4}, {"member": "cell 4, site 177", "r²SCAN": 0.45, "HSE06": 0.84, "DD-PBE0": 0.8, "HISS": 0.73, "HSE06, relaxed": 0.83}, {"member": "cell 5, site 79", "r²SCAN": 1.54, "HSE06": 1.94, "DD-PBE0": 1.88, "HISS": 1.81, "HSE06, relaxed": 1.93}, {"member": "cell 6, site 125", "note": "A form of it settled lower while its hops were searched.", "r²SCAN": 0.48, "HSE06": 0.8, "DD-PBE0": 0.76, "HISS": 0.69, "HSE06, relaxed": 0.8}, {"member": "cell 7, site 156", "r²SCAN": 1.1, "HSE06": 1.48, "DD-PBE0": 1.45, "HISS": 1.38, "HSE06, relaxed": 1.48}, {"member": "cell 8, site 178", "r²SCAN": 1.14, "HSE06": 1.54, "DD-PBE0": 1.5, "HISS": 1.42, "HSE06, relaxed": 1.54}], "agreement": {"margin": 0.05, "all methods": {"on_each_member's_sign": {"agree": 8, "disagree": 0}, "on_each_pair's_order": {"agree": 25, "disagree": 0, "too_close_to_tell": 3}}, "HSE06 against r²SCAN": {"on_each_member's_sign": {"agree": 8, "disagree": 0}, "on_each_pair's_order": {"agree": 25, "disagree": 0, "too_close_to_tell": 3}, "mean_difference": 0.375, "mean_absolute_difference_as_percent_of_the_mean_size": 38.3, "mean_absolute_difference_in_changes_between_members_as_percent_of_their_mean_size": 9.4}, "DD-PBE0 against r²SCAN": {"on_each_member's_sign": {"agree": 8, "disagree": 0}, "on_each_pair's_order": {"agree": 25, "disagree": 0, "too_close_to_tell": 3}, "mean_difference": 0.331, "mean_absolute_difference_as_percent_of_the_mean_size": 33.8, "mean_absolute_difference_in_changes_between_members_as_percent_of_their_mean_size": 10.3}, "HISS against r²SCAN": {"on_each_member's_sign": {"agree": 8, "disagree": 0}, "on_each_pair's_order": {"agree": 25, "disagree": 0, "too_close_to_tell": 3}, "mean_difference": 0.253, "mean_absolute_difference_as_percent_of_the_mean_size": 25.8, "mean_absolute_difference_in_changes_between_members_as_percent_of_their_mean_size": 12.8}, "HSE06, relaxed against r²SCAN": {"on_each_member's_sign": {"agree": 8, "disagree": 0}, "on_each_pair's_order": {"agree": 25, "disagree": 0, "too_close_to_tell": 3}, "mean_difference": 0.371, "mean_absolute_difference_as_percent_of_the_mean_size": 37.9, "mean_absolute_difference_in_changes_between_members_as_percent_of_their_mean_size": 9.3}}}]}